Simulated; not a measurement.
{"property": "nucleation of a metal on a surface: a small cluster, flat against heaped", "metal": "In", "atoms": 5, "substrate": "Rh(111)", "series": ["In clusters on Rh(111), by the number of atoms", "Clusters of 5 atoms on Rh(111), by the metal", "Clusters of 5 In atoms, by the substrate"], "slab": "The slab was cut from the bulk crystal, and its lowest 32 atoms are held. Its cell has 64 atoms.", "method": "Plane-wave PAW DFT, with a dipole correction, a 3×3 k-mesh and 0.15 eV of Gaussian smearing, from which the energies are extrapolated to none. PBEsol (cutoff 420 eV) chose the structures. r²SCAN+rVV10 (450 eV) and RPBE (420 eV) relaxed those again wherever they give a value, with no wider search. Each of these has its own lattice constant. In the DFT code each final energy had a search for lower electronic states with collinear spins, which doesn't try every magnetic order. There is no spin–orbit, zero-point or thermal term, and no vibrations were calculated. The free atom is in each method's lowest state, which needn't be the real atom's.", "search": "The learned potentials PET-MAD-S v1.6.0 and PET-OMat-S v1.0.0 (with D3) relaxed 200 random, grown and altered starts, and any that split or came within 4.3 Å of its periodic image was dropped. PBEsol at 420 eV on a 2×2 k-mesh shifted off Γ began to relax 16 of their low structures, and went on with 7, of which 3 had the full settings. A potential also chose some of the relaxations' steps, but every structure here ends on DFT's own forces (at most 0.06 eV/Å, or 0.08 in the other relaxed methods).", "definitions": "A cluster is heaped if an atom sits on top of others, or stands over 1.2 Å above one and clearly further from the slab, so an upright one counts. Any other is called flat, and can be tilted, puckered or even three-dimensional. Either may be a saddle. One under which a bond of the slab has parted counts apart, as reacted. Reactions, alloying and defects weren't searched for. But for their difference, the energies are of the lower of flat and heaped, and a positive binding is a gain.", "known_errors": "This method missed our own marks against measurements. In r²SCAN+rVV10, dimers' binding on metals had a median error of 47% (0.09 eV; always guessing the measured median gives 34%), too strong in 6 of 14, with the right sign in 10 of 11 changes over 0.1 eV. Lone atoms' binding, nearly all on metals, had a median error of 26% (0.53 eV; always guessing the measured median gives 15%), too strong in 21 of 26, with the right sign in 48 of 62 changes over 0.1 eV. Whether the flat cluster of six is the lower gave the observed wetting in 50 of 59 pairs, and wrongly said 'wets' in 9 and 'does not wet' in 0, while guessing that metals alone are wetted gets 50. No nitride, silica or passivated face was among these. A search of twice the effort from another seed, on 25 random pairs of this sort, ended over 0.1 eV lower for 8 of 129 structures and as much higher for 1 (by at most 1.2 eV, or 11% of that one's binding against free atoms). It found 6 forms that the first hadn't, and missed 3. With a denser mesh (and a metal one layer thicker) or a wider sheet, the binding per atom of 12 clusters of four against free atoms moved by at most 0.09 eV (2%). Heaped less flat moved by at most 0.11 eV (10% of its mean size), but for one case whose new search missed the lowest heap, by 2.0 eV.", "doubts": ["Some of these results are doubtful; see the notes after them."], "energies_eV": {"heaped less flat, for the whole cluster (positive if flat is lower)": {"PBEsol": 1.09, "r²SCAN+rVV10": 1.2, "RPBE": 0.84}, "binding per atom, against lone adatoms": {"PBEsol": 0.1, "r²SCAN+rVV10": 0.1, "RPBE": 0.02}, "binding of the last atom, against a lone adatom": {"PBEsol": 0.13, "r²SCAN+rVV10": 0.17, "RPBE": 0.03}, "binding per atom, against free atoms": {"PBEsol": 3.8, "r²SCAN+rVV10": 3.83, "RPBE": 2.89}, "binding against two clusters, of 3 and 2 atoms": {"PBEsol": 0.21, "r²SCAN+rVV10": 0.28, "RPBE": 0.06}}, "agreement_on_the_sign": {"heaped less flat, for the whole cluster (positive if flat is lower)": "all 3 methods agree", "binding per atom, against lone adatoms": "too close to tell, as a value is within 0.04 eV of zero"}, "structures_in_PBEsol": {"surface_cell_ang": [[10.69, 0.0], [5.35, 9.26]], "flat": {"shape": "planar", "raised_atoms": 0, "distances_between_neighbours_ang": [3.03, 3.07, 3.08, 3.13, 3.23], "each_atom's_nearest_in_the_slab_ang": ["Rh 2.64, Rh 2.75, Rh 2.81", "Rh 2.64, Rh 2.79, Rh 2.80", "Rh 2.65, Rh 2.76, Rh 2.80", "Rh 2.70, Rh 2.77, Rh 2.79", "Rh 2.68, Rh 2.70, Rh 2.78"], "heights_over_the_clean_slab's_highest_atom_but_H_ang": [2.28, 2.29, 2.29, 2.31, 2.27], "largest_move_of_a_slab_atom_but_H_ang": 0.07, "bader_charge_e": 1.7, "atoms'_Hirshfeld_moments_muB": [0.0, 0.0, 0.0, 0.0, 0.0], "moment_of_the_cell_muB": 0.0, "work_function_eV": 4.41, "binding_within_the_cluster_lifted_off_and_frozen_eV": 6.9, "binding_of_that_frozen_cluster_to_the_slab_eV": 12.1, "distance_to_its_periodic_image_ang": 4.4, "atoms_from_its_middle_ang": ["In -2.01 1.57 -0.01", "In 0.80 3.15 0.00", "In 2.26 0.46 0.00", "In -0.49 -1.05 0.02", "In -0.56 -4.13 -0.02"], "nearest_slab_atoms_ang": ["Rh -3.25 2.17 -2.26", "Rh 0.79 4.51 -2.27", "Rh 3.50 -0.17 -2.26", "Rh -1.90 -4.80 -2.24", "Rh -0.55 -2.49 -2.26", "Rh 0.81 -4.79 -2.25", "Rh -0.54 2.18 -2.25", "Rh 0.80 -0.17 -2.26", "Rh 2.14 2.15 -2.23", "Rh -1.90 -0.17 -2.21"]}, "heaped": {"shape": "three-dimensional", "raised_atoms": 1, "distances_between_neighbours_ang": [3.09, 3.09, 3.09, 3.09, 3.17, 3.18, 3.3, 3.3], "each_atom's_nearest_in_the_slab_ang": ["Rh 2.60, Rh 2.77, Rh 2.80", "Rh 2.60, Rh 2.77, Rh 2.80", "Rh 2.60, Rh 2.78, Rh 2.78", "Rh 4.50", "Rh 2.60, Rh 2.78, Rh 2.79"], "heights_over_the_clean_slab's_highest_atom_but_H_ang": [2.26, 2.26, 2.26, 4.33, 2.26], "largest_move_of_a_slab_atom_but_H_ang": 0.08, "bader_charge_e": 1.46, "atoms'_Hirshfeld_moments_muB": [0.0, 0.0, 0.0, 0.0, 0.0], "moment_of_the_cell_muB": 0.0, "work_function_eV": 4.24, "binding_within_the_cluster_lifted_off_and_frozen_eV": 7.32, "binding_of_that_frozen_cluster_to_the_slab_eV": 10.59, "distance_to_its_periodic_image_ang": 6.3, "atoms_from_its_middle_ang": ["In 0.64 2.20 -0.41", "In 2.22 -0.55 -0.41", "In -0.63 -2.20 -0.42", "In 0.00 0.00 1.66", "In -2.22 0.55 -0.42"], "nearest_slab_atoms_ang": ["Rh -3.38 1.18 -2.66", "Rh -0.66 -3.52 -2.66", "Rh 3.39 -1.17 -2.66", "Rh 0.69 3.52 -2.66", "Rh 0.68 -1.16 -2.63", "Rh -0.66 1.17 -2.63", "Rh -2.01 -1.16 -2.60", "Rh 2.02 1.17 -2.61"]}}, "lone_adatom": {"binding_against_the_free_atom_eV": {"PBEsol": 3.7, "r²SCAN+rVV10": 3.73, "RPBE": 2.87}, "in_PBEsol": {"each_atom's_nearest_in_the_slab_ang": ["Rh 2.70, Rh 2.70, Rh 2.70"], "heights_over_the_clean_slab's_highest_atom_but_H_ang": [2.2], "largest_move_of_a_slab_atom_but_H_ang": 0.06, "bader_charge_e": 0.48, "atoms'_Hirshfeld_moments_muB": [0.0], "moment_of_the_cell_muB": 0.0, "work_function_eV": 4.81}}, "free_atom's_unpaired_electrons": {"PBEsol": 1.0, "r²SCAN+rVV10": 1.0, "RPBE": 1.0}, "clean_slab_in_PBEsol": {"work_function_eV": 5.29}, "other_runs": "Those of the lone adatom, the clean slab and the other references are in this pair's record of two atoms, and each smaller cluster's in its own.", "notes_on_the_results": {"doubts": ["The program questioned the state or energy of the flat cluster in r²SCAN+rVV10 (unconfirmed_state), the flat cluster in RPBE (unconfirmed_nonmagnetic_state) and the heaped cluster in r²SCAN+rVV10 (lower_energy_magnetic_state).", "The clean slab is magnetic in r²SCAN+rVV10, which may be an artefact, and the energies there include whatever of that magnetism the metal quenches."]}, "run_times": ["search for a cluster's structures on the learned potential PET-MAD-S v1.6.0 (69 atoms): 530 s on 8 vCPUs (AMD EPYC).", "search for a cluster's structures on the learned potential PET-OMat-S v1.0.0 (69 atoms): 284 s on 8 vCPUs (AMD EPYC).", "PBEsol points of a first look at a cluster (first steps chosen on PET-MAD-S v1.6.0, corrected to them), in the DFT code, 8 runs (69 atoms): 19 to 34 s each on one H100.", "PBEsol points of a first look at a cluster (first steps chosen on PET-OMat-S v1.0.0, corrected to them), in the DFT code, 8 runs (69 atoms): 14 to 26 s each on one H100.", "PBEsol points that relax a cluster (first steps chosen on PET-MAD-S v1.6.0, corrected to them), in the DFT code (69 atoms): 30 s on one H100.", "PBEsol points that relax a cluster, with the search for lower states (first steps chosen on PET-OMat-S v1.0.0, corrected to them), in the DFT code (69 atoms): 38 s on one H100.", "PBEsol points that relax a cluster, with the search for lower states (first steps chosen on PET-MAD-S v1.6.0, corrected to them), in the DFT code, 2 runs (69 atoms): 28 to 34 s each on one H100.", "r²SCAN+rVV10 points that relax a cluster, with the search for lower states (first steps chosen on PET-OMat-S v1.0.0, corrected to them), in the DFT code (69 atoms): 120 s on one H100.", "RPBE points that relax a cluster, with the search for lower states (first steps chosen on PET-OMat-S v1.0.0, corrected to them), in the DFT code (69 atoms): 44 s on one H100.", "PBEsol single points of a cluster lifted off its slab, with the search for lower states, in the DFT code, 2 runs (5 atoms): 10 to 12 s each on one H100.", "r²SCAN+rVV10 points that relax a cluster, with the search for lower states (first steps chosen on PET-MAD-S v1.6.0, corrected to them), in the DFT code (69 atoms): 47 s on one H100.", "RPBE points that relax a cluster, with the search for lower states (first steps chosen on PET-MAD-S v1.6.0, corrected to them), in the DFT code (69 atoms): 35 s on one H100."]}